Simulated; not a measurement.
{"material": "I4₁/amd ZrSiO₄(100) on R-3m CuInO₂(01-12)", "family": "junctions of semiconductors and insulators", "design": {"substrate": "CuInO2", "film": "ZrSiO4", "fit": 1}, "method": "One abrupt interface between two stoichiometric slabs in vacuum, at 0 K, with the film strained to the substrate. Indices are on the axes of each space group's standard setting. Each crystal was relaxed beforehand in r²SCAN+rVV10 in VASP. The learned potential PET-MAD ranked its faces and endings, and with D3 chose the arrangement, and but for magnetic metals and some other magnets set the film's thinning and inner displacements and each slab's far face, which DFT holds as they are. r²SCAN+rVV10 in our DFT code (PAW, 480 eV, dipole correction) relaxed up to 6 Å on each side of the interface, and the same atoms of each slab alone, for up to three pairs of endings. The values are those of the pair with the highest work of separation less the cost of its two cuts, which is the potential's less what the bare slabs gain in DFT. Band edges are those of the unstrained bulk crystals in HSE06, plus any spin–orbit shift from r²SCAN in VASP, lined up by the atoms' potentials in each slab's middle, and followed to the interface along any field there.", "check_against_measurements": {"summary": "The valence offsets were compared with published measurements on 103 pairs, whatever face was measured, and the conduction offsets on 40, many of them derived from measured gaps. They were 0.91 and 0.93 eV off (root mean square). Half of the valence offsets were within 0.38 eV, but 19 missed by over 1 eV, and the worst by 3.9 eV. Sorted afterwards, those with a face that is said to be made neutral by a partly filled plane, or with a warning of a field, did no better than predicting no change, and those with a gap of over 6 eV were about 1.2 eV off. The work and the dipole are unchecked. About a fifth of the library was added after this comparison: most of its magnets, ordered alloys and semimetals, every crystal of over 24 atoms, and those with Pr, Nd or a noble gas.", "properties": {"valence offset": {"bar": "missed, with a mean error in a change of 0.92 eV, against a bar of 0.35 and 1.76 for predicting no change", "least_change_taken_as_resolved": "0.95 eV"}, "conduction offset": {"bar": "missed, with a mean error in a change of 0.70 eV, against a bar of 0.35 and 1.42 for predicting no change", "least_change_taken_as_resolved": "0.95 eV"}}}, "known_limit": "Our DFT code often warns that a k-mesh, which is shifted off Γ, lacks the crystal's symmetry. For 107 bulk crystals with that warning, the HSE06 gaps were within 0.1 eV of VASP's. Its effect on the slabs is untested.", "warnings": ["Nothing tests how far the two crystals would react in time, or whether this interface could be grown. Other faces, endings or oxygen contents can give very different values."], "substrate": {"formula": "CuInO2", "space_group": "R-3m", "lattice_lengths_A": [3.299, 3.299, 17.358], "face": "(01-12)", "cells_in_the_ending": 1, "outer_planes_before_relaxing": "O, CuIn at 0.6 Å, O at 1.1 Å, O at 2.7 Å", "on_the_relaxed_bare_face": "each element's outermost atom lies at a depth of 0.0 Å for O, 0.6 Å for Cu and 0.6 Å for In", "hse06_gap_eV": 1.69, "r2scan_rvv10_gap_without_spin_orbit_coupling_eV": 0.66, "spin_orbit_coupling_included": true, "bare_ionisation_energy_eV": 5.67, "bare_electron_affinity_eV": 3.98}, "film": {"formula": "ZrSiO4", "space_group": "I4_1/amd", "lattice_lengths_A": [6.605, 6.605, 5.99], "face": "(100)", "cells_in_the_ending": 1, "outer_planes_before_relaxing": "O₂, Zr₂Si₂O₄ at 1.2 Å, O₂ at 2.4 Å", "on_the_relaxed_bare_face": "each element's outermost atom lies at a depth of 0.0 Å for O, 1.0 Å for Si and 1.2 Å for Zr", "note": "The lattice lengths are the unstrained crystal's, and the bare levels the strained film's.", "hse06_gap_eV": 6.49, "r2scan_rvv10_gap_without_spin_orbit_coupling_eV": 5.27, "spin_orbit_coupling_included": true, "bare_ionisation_energy_eV": 8.96, "bare_electron_affinity_eV": 2.47}, "fit": "1 cell of ZrSiO₄(100) on 2 of CuInO₂(01-12), with [001] along [01-1-1], in 40.2 Å² and 144 atoms; the film is strained by +1.7% and −0.1% in the plane and −0.4% along its normal", "values": {"valence_offset_eV": -2.32, "conduction_offset_eV": 2.48, "work_of_separation_J_per_m2": 1.39, "shortest_distance_across_A": 2.16, "interface_dipole_eV": 0.97, "alignment": "straddling (type I), with the lower conduction edge in CuInO₂ and the higher valence edge in CuInO₂"}, "standard_errors": {}, "definitions": {"valence_offset_eV": "The film's valence edge less the substrate's.", "conduction_offset_eV": "The film's conduction edge less the substrate's.", "work_of_separation_J_per_m2": "The energy to part the interface into two relaxed slabs, with the film still strained.", "shortest_distance_across_A": "The shortest distance between an atom of the substrate and one of the film.", "interface_dipole_eV": "How far joining raises the film's levels against the substrate's, from where a common vacuum level puts them."}, "search": ["the learned potential PET-MAD, with D3's dispersion, relaxed 32 placings, and has a work of separation of 1.45 J/m² for this one", "CuInO₂ ends, before relaxing and in one cell of its face, in O, CuIn at 0.6 Å, O at 1.1 Å, O at 2.7 Å", "ZrSiO₄ ends, before relaxing and in one cell of its face, in O₂, Zr₂Si₂O₄ at 1.2 Å, O₂ at 2.4 Å"], "other_endings": [], "bonding": "shortest distance across 2.16 Å (O–In, the film's atom first); contacts within 1.17 times their covalent radii and 0.7 Å of both atoms' shortest: O–In 5.0 per nm² at 2.16–2.28 Å, Zr–O 5.0 per nm² at 2.18–2.27 Å", "structure": {"cell_A": [[0.0, 6.091, 0.0], [-6.599, 0.0, 0.0], [0.0, 0.0, 56.0]], "symbols": "O Cu In O O Cu In O O Cu In O O Cu In O O Cu In O O Cu In O O Cu In O O Cu In O O Cu In O O Cu In O O Cu In O O Cu In O O Cu In O O Cu In O O Cu In O O Cu In O O Cu In O O Cu In O O O Zr Zr Si Si O O O O O O O O Zr Zr Si Si O O O O O O O O Zr Zr Si Si O O O O O O O O Zr Zr Si Si O O O O O O O O Zr Zr Si Si O O O O O O O O Zr Zr Si Si O O O O O O", "substrate_atoms": 72, "positions_from_the_learned_potential_A": [[-0.0, 0.64, 6.64], [-6.6, 5.0, 7.24], [-1.65, 1.77, 7.24], [-6.6, 3.21, 7.67], [-1.65, 1.6, 9.39], [-1.65, 5.95, 9.96], [-0.0, 2.92, 9.86], [-1.65, 4.2, 10.45], [-0.0, 2.47, 12.0], [-0.0, 0.73, 12.58], [-1.65, 3.78, 12.58], [-0.0, 5.08, 13.15], [-1.65, 3.36, 14.72], [-1.65, 1.62, 15.29], [-0.0, 4.67, 15.29], [-1.65, 5.98, 15.86], [-0.0, 4.26, 17.43], [-0.0, 2.52, 18.0], [-1.65, 5.56, 18.0], [-0.0, 0.78, 18.58], [-1.65, 5.15, 20.14], [-1.65, 3.41, 20.72], [-0.0, 0.37, 20.72], [-1.65, 1.67, 21.29], [-0.0, 6.04, 22.86], [-0.0, 4.3, 23.43], [-1.65, 1.26, 23.43], [-3.3, 2.57, 24.0], [-1.66, 0.81, 25.55], [-1.65, 5.2, 26.27], [-0.01, 2.14, 26.14], [-1.63, 3.44, 26.81], [-0.04, 1.52, 28.17], [-3.19, 5.89, 28.59], [-1.6, 2.79, 28.99], [-3.02, 4.32, 29.58], [-3.3, 0.64, 6.64], [-3.3, 5.0, 7.24], [-4.95, 1.77, 7.24], [-3.3, 3.21, 7.67], [-4.95, 1.6, 9.39], [-4.95, 5.95, 9.96], [-3.3, 2.92, 9.86], [-4.95, 4.2, 10.45], [-3.3, 2.47, 12.0], [-3.3, 0.73, 12.58], [-4.95, 3.78, 12.58], [-3.3, 5.08, 13.15], [-4.95, 3.36, 14.72], [-4.95, 1.62, 15.29], [-3.3, 4.67, 15.29], [-4.95, 5.98, 15.86], [-3.3, 4.26, 17.43], [-3.3, 2.52, 18.0], [-4.95, 5.56, 18.0], [-3.3, 0.78, 18.58], [-4.95, 5.15, 20.14], [-4.95, 3.41, 20.72], [-3.3, 0.37, 20.72], [-4.95, 1.67, 21.29], [-3.3, 6.04, 22.86], [-3.3, 4.3, 23.43], [-4.95, 1.26, 23.43], [-6.6, 2.57, 24.0], [-4.95, 0.83, 25.55], [-4.95, 5.21, 26.25], [-3.29, 2.19, 26.12], [-4.96, 3.45, 26.76], [-3.33, 1.61, 28.14], [-6.52, 5.82, 28.7], [-4.9, 2.81, 28.87], [-6.4, 4.15, 29.57], [-6.06, 4.06, 49.36], [-2.76, 5.02, 49.36], [-2.76, 0.64, 48.15], [-6.06, 2.34, 48.15], [-6.06, 5.28, 48.31], [-2.76, 3.8, 48.31], [-0.65, 0.34, 48.33], [-1.57, 2.65, 48.32], [-4.87, 0.33, 48.33], [-3.95, 2.66, 48.33], [-2.76, 4.8, 46.96], [-6.06, 4.28, 46.96], [-2.76, 1.14, 46.13], [-6.06, 1.85, 46.13], [-6.06, 3.8, 44.92], [-2.76, 5.28, 44.92], [-2.76, 2.25, 44.92], [-6.06, 0.74, 44.92], [-3.98, 3.33, 44.91], [-4.84, 5.75, 44.91], [-1.54, 3.33, 44.91], [-0.68, 5.75, 44.91], [-6.06, 1.82, 43.7], [-2.76, 1.17, 43.7], [-6.06, 4.22, 42.84], [-2.75, 4.87, 42.84], [-2.76, 0.73, 41.63], [-6.06, 2.26, 41.63], [-6.06, 5.3, 41.63], [-2.76, 3.78, 41.63], [-0.67, 0.3, 41.63], [-1.55, 2.7, 41.62], [-4.84, 0.3, 41.63], [-3.98, 2.69, 41.63], [-2.76, 4.87, 40.41], [-6.06, 4.22, 40.41], [-2.77, 1.17, 39.55], [-6.05, 1.82, 39.55], [-6.06, 3.78, 38.34], [-2.76, 5.3, 38.34], [-2.76, 2.26, 38.34], [-6.06, 0.73, 38.34], [-3.97, 3.34, 38.34], [-4.85, 5.74, 38.33], [-1.54, 3.34, 38.34], [-0.68, 5.74, 38.34], [-6.06, 1.82, 37.12], [-2.76, 1.17, 37.12], [-6.06, 4.22, 36.26], [-2.75, 4.87, 36.26], [-2.76, 0.73, 35.07], [-6.06, 2.26, 35.07], [-6.06, 5.32, 35.07], [-2.76, 3.79, 35.04], [-0.68, 0.3, 35.07], [-1.54, 2.7, 35.03], [-4.84, 0.3, 35.06], [-3.98, 2.71, 35.04], [-2.74, 4.88, 33.82], [-6.06, 4.25, 33.83], [-2.76, 1.14, 32.99], [-6.07, 1.81, 33.01], [-6.03, 3.81, 31.8], [-2.72, 5.29, 31.73], [-2.72, 2.28, 31.85], [-5.99, 0.76, 31.77], [-3.95, 3.35, 31.87], [-4.79, 5.74, 31.69], [-1.51, 3.4, 31.82], [-0.63, 5.77, 31.71], [-5.87, 1.91, 30.63], [-2.53, 1.33, 30.56]], "relaxed_positions_A": [[-0.0, 0.64, 6.64], [-6.6, 5.0, 7.24], [-1.65, 1.77, 7.24], [-6.6, 3.21, 7.67], [-1.65, 1.6, 9.39], [-1.65, 5.95, 9.96], [-0.0, 2.92, 9.86], [-1.65, 4.2, 10.45], [0.0, 2.47, 12.0], [0.0, 0.73, 12.58], [-1.65, 3.78, 12.58], [0.0, 5.08, 13.15], [-1.65, 3.36, 14.72], [-1.65, 1.62, 15.29], [0.0, 4.67, 15.29], [-1.65, 5.98, 15.86], [0.0, 4.26, 17.43], [0.0, 2.52, 18.0], [-1.65, 5.56, 18.0], [0.0, 0.78, 18.58], [-1.65, 5.15, 20.14], [-1.65, 3.41, 20.72], [0.0, 0.37, 20.72], [-1.65, 1.67, 21.29], [0.0, 6.04, 22.86], [0.0, 4.3, 23.43], [-1.65, 1.26, 23.43], [-3.3, 2.57, 24.0], [-1.68, 0.84, 25.56], [-1.66, 5.22, 26.28], [-0.03, 2.15, 26.13], [-1.64, 3.47, 26.83], [-0.09, 1.52, 28.17], [-3.08, 5.98, 28.69], [-1.61, 2.85, 28.99], [-2.79, 4.48, 29.73], [-3.3, 0.64, 6.64], [-3.3, 5.0, 7.24], [-4.95, 1.77, 7.24], [-3.3, 3.21, 7.67], [-4.95, 1.6, 9.39], [-4.95, 5.95, 9.96], [-3.3, 2.92, 9.86], [-4.95, 4.2, 10.45], [-3.3, 2.47, 12.0], [-3.3, 0.73, 12.58], [-4.95, 3.78, 12.58], [-3.3, 5.08, 13.15], [-4.95, 3.36, 14.72], [-4.95, 1.62, 15.29], [-3.3, 4.67, 15.29], [-4.95, 5.98, 15.86], [-3.3, 4.26, 17.43], [-3.3, 2.52, 18.0], [-4.95, 5.56, 18.0], [-3.3, 0.78, 18.58], [-4.95, 5.15, 20.14], [-4.95, 3.41, 20.72], [-3.3, 0.37, 20.72], [-4.95, 1.67, 21.29], [-3.3, 6.04, 22.86], [-3.3, 4.3, 23.43], [-4.95, 1.26, 23.43], [-6.6, 2.57, 24.0], [-4.96, 0.85, 25.57], [-4.97, 5.23, 26.25], [-3.3, 2.21, 26.11], [-4.98, 3.46, 26.77], [-3.33, 1.67, 28.16], [-6.53, 5.82, 28.72], [-4.99, 2.73, 28.83], [-6.33, 4.16, 29.61], [-5.99, 4.07, 49.39], [-2.68, 5.03, 49.39], [-2.69, 0.65, 48.19], [-5.99, 2.36, 48.19], [-5.99, 5.29, 48.34], [-2.69, 3.81, 48.34], [-0.58, 0.35, 48.36], [-1.5, 2.67, 48.36], [-4.8, 0.35, 48.36], [-3.88, 2.67, 48.36], [-2.69, 4.81, 47.0], [-5.98, 4.29, 47.0], [-2.69, 1.16, 46.16], [-5.99, 1.86, 46.16], [-5.98, 3.81, 44.95], [-2.69, 5.3, 44.95], [-2.69, 2.26, 44.95], [-5.98, 0.75, 44.95], [-3.9, 3.34, 44.95], [-4.77, 5.76, 44.95], [-1.47, 3.34, 44.95], [-0.61, 5.77, 44.95], [-5.98, 1.83, 43.74], [-2.69, 1.18, 43.74], [-5.99, 4.23, 42.88], [-2.68, 4.88, 42.88], [-2.68, 0.75, 41.66], [-5.99, 2.27, 41.66], [-5.98, 5.32, 41.66], [-2.69, 3.79, 41.66], [-0.6, 0.31, 41.66], [-1.47, 2.71, 41.66], [-4.77, 0.31, 41.66], [-3.9, 2.7, 41.66], [-2.69, 4.88, 40.45], [-5.99, 4.23, 40.45], [-2.69, 1.19, 39.59], [-5.98, 1.83, 39.59], [-5.98, 3.79, 38.37], [-2.69, 5.32, 38.37], [-2.68, 2.27, 38.37], [-5.99, 0.75, 38.37], [-3.9, 3.36, 38.37], [-4.77, 5.75, 38.37], [-1.47, 3.36, 38.37], [-0.6, 5.75, 38.37], [-5.98, 1.83, 37.16], [-2.69, 1.18, 37.16], [-5.99, 4.23, 36.3], [-2.68, 4.88, 36.3], [-2.68, 0.74, 35.09], [-5.98, 2.28, 35.1], [-5.98, 5.33, 35.1], [-2.68, 3.8, 35.07], [-0.6, 0.32, 35.1], [-1.47, 2.72, 35.07], [-4.76, 0.31, 35.11], [-3.9, 2.72, 35.08], [-2.68, 4.9, 33.86], [-5.97, 4.26, 33.87], [-2.69, 1.16, 33.02], [-5.97, 1.81, 33.05], [-5.94, 3.83, 31.82], [-2.62, 5.3, 31.74], [-2.62, 2.31, 31.89], [-5.91, 0.77, 31.81], [-3.86, 3.37, 31.9], [-4.71, 5.75, 31.72], [-1.42, 3.42, 31.92], [-0.54, 5.79, 31.76], [-5.79, 1.92, 30.67], [-2.41, 1.41, 30.57]], "largest_force_eV_per_A": 0.068}, "run_times": ["structure search with the learned potential PET-MAD and D3 (144 atoms): 388 s on 16 vCPUs (AMD EPYC).", "r²SCAN+rVV10 potentials and edges of a bulk crystal in our DFT code, 2 runs (4 to 12 atoms): 5 s each on 16 vCPUs (AMD EPYC).", "HSE06 band edges of a bulk crystal in our DFT code, 2 runs (4 to 12 atoms): 9 s each on 16 vCPUs (AMD EPYC).", "r²SCAN+rVV10 relaxation of a slab in our DFT code, 3 runs (72 to 144 atoms): 72 to 1,954 s each on 16 vCPUs (AMD EPYC, Intel Xeon).", "r²SCAN+rVV10 single point of a slab in our DFT code, 3 runs (72 to 144 atoms): 38 to 158 s each on 16 vCPUs (AMD EPYC, Intel Xeon)."]}